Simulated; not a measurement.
{"formula": "MnV3S6", "space_group": "P6_322", "property": "magnetic ground state among collinear orders", "method": {"name": "r²SCAN", "program": "dft", "known_error": "On metals of V to Ni other than oxides and halides in our tests, it told rightly whether a magnet has a net moment or is an antiferromagnet in 82 of 96, made strong magnets' net moments 14% too large on average, and gave moments to 13 of 22 that have no magnetic order. Its competing phases and elements may have used any of our builds. Put on one zero, their energies agreed within 0.13 meV per atom in nine of ten, but about one magnetic run in fifty ended in another state."}, "notes": ["The moments are spins alone, and a site's is that within a sphere whose radius is about 0.4 of its atom's shortest bond.", "A label such as V1 counts that element's sites, in the structure's order.", "Plain r²SCAN's moments in the antiferromagnetic metals that we tested were about right where the measured ones are large, but 1 to 2 μB too high where those are about 2 μB or less. Plain r²SCAN also gives moments, small or large, to many metals that have no magnetic order.", "Without a U, r²SCAN can turn an insulating sulfide or selenide with moments into a metal, as r²SCAN did GaV₄S₈ in our tests, though most such metals had no gap in HSE06 either."], "caution": "Some of these results are doubtful; see the notes after them.", "values": {"magnetic_order": "antiferromagnetic", "kind_of_order_is_decided_in_this_method": true, "net_moment_μB_per_formula_unit": 0.0, "site_moments_μB": {"Mn": [4.11, -4.11], "V1": [0.94, -0.94], "V2": [0.86, -0.86], "S": [0.03, -0.03]}, "list_of_orders": [{"order": "the ground state's order (spins opposed in 1/3 of the Mn–V1 pairs at 4.48 Å and none of the V1–V1 pairs at 6.20 Å)", "energy_meV_per_magnetic_atom": -9.1}, {"order": "spins opposed in 2/3 of the Mn–V1 pairs at 4.48 Å and none of the V1–V1 pairs at 6.20 Å", "energy_meV_per_magnetic_atom": -3.3}, {"order": "parallel spins on Mn and V1 with V2 opposed (0.7 μB on V)", "energy_meV_per_magnetic_atom": 0}]}, "structure": {"cell": {"a": 5.626, "c": 12.377}, "sites": [["Mn", "2c", "1/3", "2/3", 0.25], ["V", "2a", 0, 0, 0], ["V", "4f", "1/3", "2/3", 0.5006], ["S", "12i", 0.0013, 0.333, 0.6178]], "relaxed_in": "r²SCAN", "starting_structure": "a guess, made by putting other elements into another crystal's structure, and relaxing or resizing it with learned potentials"}, "ground_state": {"method": "r²SCAN", "program": "dft", "energy_above_hull_meV_per_atom": 39}, "notes_on_the_results": {"notes": ["By their coarse meshes of k-points, the list's energies can be several meV off.", "Spins are opposed in all of the Mn–V2 pairs at 3.10 Å and in 2/3 of the V1–V2 pairs at 3.25 Å.", "This is the lowest state found from 51 collinear starts. The list's distances and energies, per Mn or V atom, are from rougher runs with fewer k-points, on the structure relaxed from parallel spins. With the two compared states relaxed and with the full k-points, this state lies 11.2 meV per Mn or V atom below the state whose large Mn and V spins are parallel. The list leaves out further states, from +2.4 up.", "In its magnetic order, a distortion shifts atoms by up to 0.01 Å, which is averaged out in the structure that is given."]}}